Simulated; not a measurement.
{"material": "F-43m VFeSb(110) on Pm-3m Ca₃SnO(110)", "family": "junctions of semiconductors and insulators", "design": {"substrate": "Ca3SnO", "film": "VFeSb", "fit": 1}, "method": "One abrupt interface between two stoichiometric slabs in vacuum, at 0 K, with the film strained to the substrate. Indices are on the axes of each space group's standard setting. Each crystal was relaxed beforehand in r²SCAN+rVV10 in VASP. The learned potential PET-MAD ranked its faces and endings, and with D3 chose the arrangement, and but for magnetic metals and some other magnets set the film's thinning and inner displacements and each slab's far face, which DFT holds as they are. r²SCAN+rVV10 in our DFT code (PAW, 480 eV, dipole correction) relaxed up to 6 Å on each side of the interface, and the same atoms of each slab alone, for up to three pairs of endings. The values are those of the pair with the highest work of separation less the cost of its two cuts, which is the potential's less what the bare slabs gain in DFT. Band edges are those of the unstrained bulk crystals in HSE06, plus any spin–orbit shift from r²SCAN in VASP, lined up by the atoms' potentials in each slab's middle, and followed to the interface along any field there.", "check_against_measurements": {"summary": "The valence offsets were compared with published measurements on 103 pairs, whatever face was measured, and the conduction offsets on 40, many of them derived from measured gaps. They were 0.91 and 0.93 eV off (root mean square). Half of the valence offsets were within 0.38 eV, but 19 missed by over 1 eV, and the worst by 3.9 eV. Sorted afterwards, those with a face that is said to be made neutral by a partly filled plane, or with a warning of a field, did no better than predicting no change, and those with a gap of over 6 eV were about 1.2 eV off. The work and the dipole are unchecked. About a fifth of the library was added after this comparison: most of its magnets, ordered alloys and semimetals, every crystal of over 24 atoms, and those with Pr, Nd or a noble gas.", "properties": {"valence offset": {"bar": "missed, with a mean error in a change of 0.92 eV, against a bar of 0.35 and 1.76 for predicting no change", "least_change_taken_as_resolved": "0.95 eV"}, "conduction offset": {"bar": "missed, with a mean error in a change of 0.70 eV, against a bar of 0.35 and 1.42 for predicting no change", "least_change_taken_as_resolved": "0.95 eV"}}}, "known_limit": "Our DFT code often warns that a k-mesh, which is shifted off Γ, lacks the crystal's symmetry. For 107 bulk crystals with that warning, the HSE06 gaps were within 0.1 eV of VASP's. Its effect on the slabs is untested.", "warnings": ["Nothing tests how far the two crystals would react in time, or whether this interface could be grown. Other faces, endings or oxygen contents can give very different values."], "caution": "Some of these results are doubtful; see the notes after them.", "substrate": {"formula": "Ca3SnO", "space_group": "Pm-3m", "lattice_lengths_A": [4.809, 4.809, 4.809], "face": "(110)", "cells_in_the_ending": 1, "outer_planes_before_relaxing": "Ca, CaSnO at 1.7 Å (the cut goes through a plane of Ca₂, and leaves it partly filled, with Ca)", "on_the_relaxed_bare_face": "each element's outermost atom lies at a depth of 0.0 Å for Ca, 1.4 Å for O and 1.4 Å for Sn", "hse06_gap_eV": 0.24, "r2scan_rvv10_gap_without_spin_orbit_coupling_eV": 0.12, "spin_orbit_coupling_included": true, "bare_ionisation_energy_eV": 1.86, "bare_electron_affinity_eV": 1.62}, "film": {"formula": "VFeSb", "space_group": "F-43m", "lattice_lengths_A": [5.738, 5.738, 5.738], "face": "(110)", "cells_in_the_ending": 1, "outer_planes_before_relaxing": "VFeSb, VFeSb at 2.0 Å", "on_the_relaxed_bare_face": "each element's outermost atom lies at a depth of 0.0 Å for Sb, 0.5 Å for Fe and 0.5 Å for V", "note": "The lattice lengths are the unstrained crystal's, and the bare levels the strained film's.", "hse06_gap_eV": 1.44, "r2scan_rvv10_gap_without_spin_orbit_coupling_eV": 0.6, "spin_orbit_coupling_included": true, "bare_ionisation_energy_eV": 4.99, "bare_electron_affinity_eV": 3.54}, "fit": "3 cells of VFeSb(110) on 2 of Ca₃SnO(110), with [1-1-2] along [1-10], in 65.4 Å² and 169 atoms; the film is strained by −3.2% and −3.2% in the plane and +3.8% along its normal", "values": {"valence_offset_eV": -0.92, "conduction_offset_eV": 0.29, "work_of_separation_J_per_m2": 1.36, "shortest_distance_across_A": 2.51, "interface_dipole_eV": 2.21, "alignment": "straddling (type I), with the lower conduction edge in Ca₃SnO and the higher valence edge in Ca₃SnO"}, "standard_errors": {}, "definitions": {"valence_offset_eV": "The film's valence edge less the substrate's.", "conduction_offset_eV": "The film's conduction edge less the substrate's.", "work_of_separation_J_per_m2": "The energy to part the interface into two relaxed slabs, with the film still strained.", "shortest_distance_across_A": "The shortest distance between an atom of the substrate and one of the film.", "interface_dipole_eV": "How far joining raises the film's levels against the substrate's, from where a common vacuum level puts them."}, "search": ["the learned potential PET-MAD, with D3's dispersion, relaxed 32 placings, and has a work of separation of 1.48 J/m² for this one", "Ca₃SnO ends, before relaxing and in one cell of its face, in Ca, CaSnO at 1.7 Å (the cut goes through a plane of Ca₂, and leaves it partly filled, with Ca)", "VFeSb ends, before relaxing and in one cell of its face, in VFeSb, VFeSb at 2.0 Å"], "other_endings": [], "bonding": "shortest distance across 2.51 Å (Fe–Ca, the film's atom first); contacts within 1.17 times their covalent radii and 0.7 Å of both atoms' shortest: Fe–Ca 6.1 per nm² at 2.51–3.52 Å, Sb–Ca 6.1 per nm² at 3.02–3.45 Å, V–Ca 6.1 per nm² at 3.16–3.80 Å", "structure": {"cell_A": [[0.0, 6.801, 0.0], [-9.618, 0.0, 0.0], [0.0, 0.0, 60.48]], "symbols": "Ca Ca Sn O Ca Ca Ca Sn O Ca Ca Ca Sn O Ca Ca Ca Sn O Ca Ca Ca Sn O Ca Ca Ca Sn O Ca Ca Ca Sn O Ca Ca Ca Sn O Ca Ca Ca Sn O Ca Ca Ca Sn O Ca Ca Ca Sn O Ca Ca Ca Sn O Ca Ca Ca Sn O Ca Ca Ca Sn O Ca V Fe Sb V Fe Sb V Fe Sb V Fe Sb V Fe Sb V Fe Sb V Fe Sb V Fe Sb V Fe Sb V Fe Sb V Fe Sb V Fe Sb V Fe Sb V Fe Sb V Fe Sb V Fe Sb V Fe Sb V Fe Sb V Fe Sb V Fe Sb V Fe Sb V Fe Sb V Fe Sb V Fe Sb V Fe Sb V Fe Sb V Fe Sb V Fe Sb V Fe Sb V Fe Sb V Fe Sb V Fe Sb V Fe Sb", "substrate_atoms": 70, "positions_from_the_learned_potential_A": [[-2.41, 5.44, 7.1], [-4.81, 3.31, 8.41], [-4.81, 6.73, 8.5], [-2.41, 3.6, 8.45], [-2.41, 1.62, 9.94], [-2.41, 5.02, 10.28], [-4.81, 0.03, 11.85], [-4.81, 3.36, 11.86], [-2.41, 6.8, 11.88], [-2.4, 5.1, 13.53], [-2.4, 1.7, 13.53], [-4.81, 3.4, 15.23], [-4.81, 0.0, 15.23], [-2.4, 3.4, 15.23], [-2.4, 1.7, 16.93], [-2.4, 5.1, 16.93], [-4.81, 0.0, 18.63], [-4.81, 3.4, 18.63], [-2.4, 0.0, 18.63], [-2.4, 5.1, 20.33], [-2.4, 1.7, 20.33], [-4.81, 3.4, 22.03], [-4.81, 0.0, 22.03], [-2.4, 3.4, 22.03], [-2.4, 1.7, 23.73], [-2.4, 5.1, 23.73], [-4.81, 0.04, 25.47], [-4.82, 3.38, 25.4], [-2.42, 6.78, 25.42], [-2.37, 4.9, 26.91], [-2.43, 1.64, 27.37], [-4.84, 3.22, 29.24], [-4.91, 0.14, 29.04], [-2.46, 3.51, 28.64], [-2.43, 5.38, 29.87], [-7.22, 5.44, 7.1], [-0.0, 3.31, 8.41], [-0.0, 6.73, 8.5], [-7.22, 3.6, 8.45], [-7.21, 1.62, 9.94], [-7.21, 5.02, 10.28], [-0.0, 0.03, 11.85], [-0.0, 3.36, 11.86], [-7.22, 6.8, 11.88], [-7.21, 5.1, 13.53], [-7.21, 1.7, 13.53], [0.0, 3.4, 15.23], [0.0, 0.0, 15.23], [-7.21, 3.4, 15.23], [-7.21, 1.7, 16.93], [-7.21, 5.1, 16.93], [0.0, 0.0, 18.63], [0.0, 3.4, 18.63], [-7.21, 0.0, 18.63], [-7.21, 5.1, 20.33], [-7.21, 1.7, 20.33], [0.0, 3.4, 22.03], [0.0, 0.0, 22.03], [-7.21, 3.4, 22.03], [-7.21, 1.7, 23.73], [-7.21, 5.1, 23.73], [-9.61, 0.04, 25.44], [-9.6, 3.36, 25.38], [-7.2, 6.79, 25.42], [-7.22, 4.99, 27.03], [-7.2, 1.68, 27.32], [-9.58, 3.12, 29.22], [-9.6, 6.69, 28.73], [-7.19, 3.5, 28.71], [-7.33, 5.23, 30.19], [-0.16, 5.32, 52.94], [-8.91, 3.13, 52.95], [-8.2, 0.73, 53.38], [-0.09, 2.01, 51.18], [-8.89, 6.57, 51.08], [-1.7, 6.53, 50.95], [-0.09, 5.41, 48.9], [-8.87, 3.19, 48.89], [-8.11, 0.86, 49.0], [-0.07, 2.04, 46.85], [-8.84, 6.63, 46.85], [-1.68, 6.56, 46.85], [-0.07, 5.44, 44.74], [-8.84, 3.22, 44.74], [-8.09, 0.89, 44.74], [-0.07, 2.04, 42.64], [-8.84, 6.63, 42.64], [-1.68, 6.56, 42.64], [-0.07, 5.44, 40.53], [-8.84, 3.22, 40.53], [-8.09, 0.89, 40.53], [-0.07, 2.04, 38.43], [-8.84, 6.63, 38.43], [-1.68, 6.56, 38.43], [-0.07, 5.43, 36.37], [-8.87, 3.21, 36.36], [-8.1, 0.88, 36.29], [-0.09, 2.03, 34.16], [-8.84, 6.64, 34.19], [-1.67, 6.55, 34.34], [-0.19, 5.35, 32.21], [-8.89, 3.27, 32.2], [-8.25, 0.86, 31.89], [-3.36, 0.78, 52.94], [-2.5, 5.4, 52.95], [-1.79, 3.0, 53.38], [-3.29, 4.28, 51.18], [-2.48, 2.03, 51.08], [-4.91, 2.0, 50.95], [-3.29, 0.88, 48.9], [-2.46, 5.46, 48.89], [-1.7, 3.12, 49.0], [-3.27, 4.31, 46.85], [-2.43, 2.09, 46.85], [-4.89, 2.02, 46.85], [-3.27, 0.91, 44.74], [-2.43, 5.49, 44.74], [-1.68, 3.15, 44.74], [-3.27, 4.31, 42.64], [-2.43, 2.09, 42.64], [-4.89, 2.02, 42.64], [-3.27, 0.91, 40.53], [-2.43, 5.49, 40.53], [-1.68, 3.15, 40.53], [-3.27, 4.31, 38.43], [-2.43, 2.09, 38.43], [-4.89, 2.02, 38.43], [-3.3, 0.89, 36.35], [-2.45, 5.46, 36.39], [-1.69, 3.13, 36.31], [-3.3, 4.24, 34.25], [-2.48, 2.03, 34.25], [-4.92, 1.93, 34.2], [-3.37, 0.73, 32.23], [-2.5, 5.37, 32.43], [-1.79, 2.96, 32.01], [-6.57, 3.05, 52.94], [-5.7, 0.86, 52.95], [-5.0, 5.26, 53.38], [-6.5, 6.54, 51.18], [-5.68, 4.3, 51.08], [-8.11, 4.27, 50.95], [-6.5, 3.14, 48.9], [-5.66, 0.92, 48.89], [-4.91, 5.39, 49.0], [-6.48, 6.57, 46.85], [-5.64, 4.36, 46.85], [-8.09, 4.29, 46.85], [-6.48, 3.17, 44.74], [-5.64, 0.96, 44.74], [-4.89, 5.42, 44.74], [-6.48, 6.57, 42.64], [-5.64, 4.36, 42.64], [-8.09, 4.29, 42.64], [-6.48, 3.17, 40.53], [-5.64, 0.96, 40.53], [-4.89, 5.42, 40.53], [-6.48, 6.57, 38.43], [-5.64, 4.36, 38.43], [-8.09, 4.29, 38.43], [-6.48, 3.15, 36.34], [-5.65, 0.94, 36.34], [-4.91, 5.41, 36.3], [-6.52, 6.53, 34.09], [-5.7, 4.26, 34.27], [-8.14, 4.3, 34.28], [-6.61, 3.01, 32.34], [-5.66, 0.86, 32.01], [-4.94, 5.18, 32.04]], "relaxed_positions_A": [[-2.41, 5.44, 7.1], [-4.81, 3.31, 8.41], [-4.81, 6.73, 8.5], [-2.41, 3.6, 8.45], [-2.41, 1.62, 9.94], [-2.41, 5.02, 10.28], [-4.81, 0.03, 11.85], [-4.81, 3.36, 11.86], [-2.41, 6.8, 11.88], [-2.4, 5.1, 13.53], [-2.4, 1.7, 13.53], [-4.81, 3.4, 15.23], [-4.81, 0.0, 15.23], [-2.4, 3.4, 15.23], [-2.4, 1.7, 16.93], [-2.4, 5.1, 16.93], [-4.81, 0.0, 18.63], [-4.81, 3.4, 18.63], [-2.4, 0.0, 18.63], [-2.4, 5.1, 20.33], [-2.4, 1.7, 20.33], [-4.81, 3.4, 22.03], [-4.81, 0.0, 22.03], [-2.4, 3.4, 22.03], [-2.4, 1.7, 23.73], [-2.4, 5.1, 23.73], [-4.81, 0.04, 25.44], [-4.82, 3.38, 25.38], [-2.42, 6.79, 25.41], [-2.42, 4.93, 26.93], [-2.45, 1.66, 27.34], [-4.84, 3.19, 29.26], [-4.93, 0.07, 28.95], [-2.46, 3.52, 28.64], [-2.44, 5.37, 29.93], [-7.22, 5.44, 7.1], [-0.0, 3.31, 8.41], [-0.0, 6.73, 8.5], [-7.22, 3.6, 8.45], [-7.21, 1.62, 9.94], [-7.21, 5.02, 10.28], [-0.0, 0.03, 11.85], [-0.0, 3.36, 11.86], [-7.22, 6.8, 11.88], [-7.21, 5.1, 13.53], [-7.21, 1.7, 13.53], [0.0, 3.4, 15.23], [0.0, 0.0, 15.23], [-7.21, 3.4, 15.23], [-7.21, 1.7, 16.93], [-7.21, 5.1, 16.93], [0.0, 0.0, 18.63], [0.0, 3.4, 18.63], [-7.21, 0.0, 18.63], [-7.21, 5.1, 20.33], [-7.21, 1.7, 20.33], [0.0, 3.4, 22.03], [0.0, 0.0, 22.03], [-7.21, 3.4, 22.03], [-7.21, 1.7, 23.73], [-7.21, 5.1, 23.73], [-9.62, 0.03, 25.44], [-9.61, 3.37, 25.4], [-7.2, 6.8, 25.41], [-7.18, 5.0, 27.04], [-7.2, 1.7, 27.28], [-9.58, 3.14, 29.16], [-9.58, 6.66, 28.73], [-7.2, 3.49, 28.67], [-7.32, 5.21, 30.21], [-0.18, 5.27, 52.96], [-8.94, 3.08, 52.97], [-8.23, 0.68, 53.4], [-0.11, 1.96, 51.19], [-8.92, 6.52, 51.1], [-1.73, 6.48, 50.97], [-0.11, 5.36, 48.92], [-8.89, 3.14, 48.9], [-8.14, 0.81, 49.01], [-0.09, 1.99, 46.87], [-8.87, 6.58, 46.87], [-1.71, 6.5, 46.87], [-0.09, 5.39, 44.76], [-8.87, 3.17, 44.76], [-8.12, 0.84, 44.76], [-0.09, 1.99, 42.66], [-8.87, 6.58, 42.66], [-1.71, 6.5, 42.66], [-0.09, 5.39, 40.55], [-8.87, 3.17, 40.55], [-8.12, 0.84, 40.55], [-0.09, 1.99, 38.44], [-8.87, 6.58, 38.44], [-1.71, 6.5, 38.44], [-0.09, 5.38, 36.4], [-8.89, 3.17, 36.37], [-8.12, 0.84, 36.31], [-0.09, 2.02, 34.17], [-8.84, 6.62, 34.15], [-1.66, 6.54, 34.36], [-0.15, 5.34, 32.25], [-8.87, 3.28, 32.22], [-8.21, 0.89, 31.9], [-3.39, 0.73, 52.96], [-2.52, 5.35, 52.97], [-1.82, 2.95, 53.4], [-3.32, 4.23, 51.19], [-2.5, 1.98, 51.1], [-4.93, 1.95, 50.97], [-3.32, 0.83, 48.92], [-2.48, 5.41, 48.9], [-1.73, 3.07, 49.01], [-3.3, 4.26, 46.87], [-2.46, 2.04, 46.87], [-4.91, 1.97, 46.87], [-3.3, 0.86, 44.76], [-2.46, 5.44, 44.76], [-1.71, 3.1, 44.76], [-3.3, 4.26, 42.66], [-2.46, 2.04, 42.66], [-4.91, 1.97, 42.66], [-3.3, 0.86, 40.55], [-2.46, 5.44, 40.55], [-1.71, 3.1, 40.55], [-3.3, 4.26, 38.44], [-2.46, 2.04, 38.44], [-4.91, 1.97, 38.44], [-3.31, 0.85, 36.37], [-2.46, 5.42, 36.39], [-1.71, 3.09, 36.33], [-3.28, 4.24, 34.23], [-2.48, 2.01, 34.24], [-4.91, 1.94, 34.27], [-3.35, 0.77, 32.29], [-2.49, 5.33, 32.44], [-1.76, 2.94, 32.0], [-6.6, 3.0, 52.96], [-5.73, 0.81, 52.97], [-5.02, 5.21, 53.4], [-6.52, 6.49, 51.19], [-5.71, 4.25, 51.1], [-8.14, 4.22, 50.97], [-6.52, 3.09, 48.92], [-5.69, 0.87, 48.9], [-4.93, 5.34, 49.01], [-6.5, 6.52, 46.87], [-5.66, 4.31, 46.87], [-8.12, 4.24, 46.87], [-6.5, 3.12, 44.76], [-5.66, 0.91, 44.76], [-4.91, 5.37, 44.76], [-6.5, 6.52, 42.66], [-5.66, 4.31, 42.66], [-8.12, 4.24, 42.66], [-6.5, 3.12, 40.55], [-5.66, 0.91, 40.55], [-4.91, 5.37, 40.55], [-6.5, 6.52, 38.44], [-5.66, 4.31, 38.44], [-8.12, 4.24, 38.44], [-6.5, 3.11, 36.36], [-5.67, 0.9, 36.35], [-4.92, 5.37, 36.32], [-6.51, 6.52, 34.11], [-5.71, 4.25, 34.25], [-8.14, 4.29, 34.32], [-6.56, 3.04, 32.38], [-5.61, 0.89, 32.04], [-4.93, 5.21, 32.05]], "largest_force_eV_per_A": 0.028}, "notes_on_the_results": {"warnings": ["Ca₃SnO's bare levels, and so the dipole, are those of its partly filled plane, and may be far from a real surface's. So may the line-up, where the crystals hardly bond.", "r²SCAN all but closes Ca₃SnO's gap, so its edges are less sure.", "Alone, the slab of VFeSb has states deep in its gap, as a face that isn't fully reconstructed does. Its bare levels, the dipole and the work may therefore be far from a real surface's, and so may the line-up where the crystals hardly bond."]}, "run_times": ["structure search with the learned potential PET-MAD and D3 (169 atoms): 249 s on 16 vCPUs (AMD EPYC).", "r²SCAN+rVV10 potentials and edges of a bulk crystal in our DFT code, 2 runs (3 to 5 atoms): 4 to 7 s each on 16 vCPUs (AMD EPYC, Intel Xeon).", "HSE06 band edges of a bulk crystal in our DFT code, 2 runs (3 to 5 atoms): 8 to 13 s each on 16 vCPUs (AMD EPYC).", "r²SCAN+rVV10 relaxation of a slab in our DFT code, 3 runs (70 to 169 atoms): 97 to 1,433 s each on 16 vCPUs (AMD EPYC).", "r²SCAN+rVV10 single point of a slab in our DFT code, 3 runs (70 to 169 atoms): 42 to 658 s each on 16 vCPUs (AMD EPYC)."]}